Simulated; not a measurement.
{"series": "Adsorption of the methylsilanes on Si₀.₅Ge₀.₅(100), with OH on each dimer's Si and H on its Ge, on alternate sides of the row", "what_changes": "the number of methyl groups", "about": "These values are gathered from the members' own records, and the series may have further members that aren't given here. A pair of members is compared in the methods that have both. The methods disagree on it if two put it in opposite orders, each by more than any stated margin, and it's otherwise too close to tell if one is within that margin. Signs are counted likewise. A percentage is null where the mean size is within the margin. Agreement between methods doesn't show that they're right.", "quantities": [{"quantity": "adsorption energy, in eV", "methods_and_checks": ["Plane-wave PAW DFT, with one adsorbate in a periodic slab's cell. A learned potential proposed the poses, r²SCAN+rVV10 relaxed the best, and the other functionals took its lowest structure, which they relaxed again on metals and left as it was elsewhere, so another form may be lower in them. Each value is for the lowest structure found in which the adsorbate stays whole, counted from the clean slab and the free adsorbate, and is negative for binding. A member that reacted in every start, or in effect in its lowest structure, is missing. Reactions weren't searched for and no barrier was calculated, so a member with no remark on a lower product may be only metastable too. Members can also differ in their cell, as each one's coverage shows, and unlike surfaces in their slab's thickness and in how fully they're ended."], "members": [{"member": "SiH4", "note": "0.8 per nm²; no bond to the surface; its class is unchecked against measurements", "r²SCAN+rVV10": -0.29, "rev-vdW-DF2": -0.27, "RPBE-D3": -0.24, "HSE06-D3": -0.37, "ωB97M-V": -0.35}, {"member": "SiHMe3", "note": "0.8 per nm²; no bond to the surface; the search also met a lower product of a reaction, at -0.81 eV in r²SCAN+rVV10; its class is unchecked against measurements", "r²SCAN+rVV10": -0.42, "rev-vdW-DF2": -0.36, "RPBE-D3": -0.4, "HSE06-D3": -0.46, "ωB97M-V": -0.45}, {"member": "SiMe4", "note": "0.8 per nm²; no bond to the surface; its class is unchecked against measurements", "r²SCAN+rVV10": -0.44, "rev-vdW-DF2": -0.38, "RPBE-D3": -0.43, "HSE06-D3": -0.48, "ωB97M-V": -0.46}], "agreement": {"margin": 0.05, "all methods": {"on_each_member's_sign": {"agree": 3, "disagree": 0}, "on_each_pair's_order": {"agree": 2, "disagree": 0, "too_close_to_tell": 1}}, "rev-vdW-DF2 against r²SCAN+rVV10": {"on_each_member's_sign": {"agree": 3, "disagree": 0}, "on_each_pair's_order": {"agree": 2, "disagree": 0, "too_close_to_tell": 1}, "mean_difference": 0.0467, "mean_absolute_difference_as_percent_of_the_mean_size": 12.2, "mean_absolute_difference_in_changes_between_members_as_percent_of_their_mean_size": 26.7}, "RPBE-D3 against r²SCAN+rVV10": {"on_each_member's_sign": {"agree": 3, "disagree": 0}, "on_each_pair's_order": {"agree": 2, "disagree": 0, "too_close_to_tell": 1}, "mean_difference": 0.0267, "mean_absolute_difference_as_percent_of_the_mean_size": 7.0, "mean_absolute_difference_in_changes_between_members_as_percent_of_their_mean_size": 26.7}, "HSE06-D3 against r²SCAN+rVV10": {"on_each_member's_sign": {"agree": 3, "disagree": 0}, "on_each_pair's_order": {"agree": 2, "disagree": 0, "too_close_to_tell": 1}, "mean_difference": -0.0533, "mean_absolute_difference_as_percent_of_the_mean_size": 13.9, "mean_absolute_difference_in_changes_between_members_as_percent_of_their_mean_size": 26.7}, "ωB97M-V against r²SCAN+rVV10": {"on_each_member's_sign": {"agree": 3, "disagree": 0}, "on_each_pair's_order": {"agree": 2, "disagree": 0, "too_close_to_tell": 1}, "mean_difference": -0.0367, "mean_absolute_difference_as_percent_of_the_mean_size": 9.6, "mean_absolute_difference_in_changes_between_members_as_percent_of_their_mean_size": 26.7}}}]}